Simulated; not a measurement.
{"material": "Pnnm Bi₂O₂S(021) on R-3m RbYS₂(0001)", "family": "junctions of semiconductors and insulators", "design": {"substrate": "RbYS2", "film": "Bi2O2S", "fit": 1}, "method": "One abrupt interface between two stoichiometric slabs in vacuum, at 0 K, with the film strained to the substrate. Indices are on the axes of each space group's standard setting. Each crystal was relaxed beforehand in r²SCAN+rVV10 in VASP. The learned potential PET-MAD ranked its faces and endings, and with D3 chose the arrangement, and but for magnetic metals and some other magnets set the film's thinning and inner displacements and each slab's far face, which DFT holds as they are. r²SCAN+rVV10 in our DFT code (PAW, 480 eV, dipole correction) relaxed up to 6 Å on each side of the interface, and the same atoms of each slab alone, for up to three pairs of endings. The values are those of the pair with the highest work of separation less the cost of its two cuts, which is the potential's less what the bare slabs gain in DFT. Band edges are those of the unstrained bulk crystals in HSE06, plus any spin–orbit shift, lined up by the atoms' potentials in each slab's middle, and followed to the interface along any field there. The spin–orbit shifts of Bi₂O₂S are HSE06's own, on that build. They're how far the whole zone's edges move, against the mean potential, when the coupling is turned on. The spin–orbit shifts of RbYS₂ are from r²SCAN in VASP. For RbYS₂, VASP's first run ended with a residual of over 0.02 in its density, so the shifts are a second's, which left the kinetic energy's density unmixed.", "check_against_measurements": {"summary": "The valence offsets were compared with published measurements on 103 pairs, whatever face was measured, and the conduction offsets on 40, many of them derived from measured gaps. They were 0.91 and 0.93 eV off (root mean square). Half of the valence offsets were within 0.38 eV, but 19 missed by over 1 eV, and the worst by 3.9 eV. Sorted afterwards, those with a face that is said to be made neutral by a partly filled plane, or with a warning of a field, did no better than predicting no change, and those with a gap of over 6 eV were about 1.2 eV off. The work and the dipole are unchecked. About a fifth of the library was added after this comparison: most of its magnets, ordered alloys and semimetals, every crystal of over 24 atoms, and those with Pr, Nd or a noble gas.", "properties": {"valence offset": {"bar": "missed, with a mean error in a change of 0.92 eV, against a bar of 0.35 and 1.76 for predicting no change", "least_change_taken_as_resolved": "0.95 eV"}, "conduction offset": {"bar": "missed, with a mean error in a change of 0.70 eV, against a bar of 0.35 and 1.42 for predicting no change", "least_change_taken_as_resolved": "0.95 eV"}}}, "known_limit": "Our DFT code often warns that a k-mesh, which is shifted off Γ, lacks the crystal's symmetry. For 107 bulk crystals with that warning, the HSE06 gaps were within 0.1 eV of VASP's. Its effect on the slabs is untested.", "warnings": ["Nothing tests how far the two crystals would react in time, or whether this interface could be grown. Other faces, endings or oxygen contents can give very different values."], "caution": "Some of these results are doubtful; see the notes after them.", "substrate": {"formula": "RbYS2", "space_group": "R-3m", "lattice_lengths_A": [4.047, 4.047, 22.85], "face": "(0001)", "cells_in_the_ending": 2, "outer_planes_before_relaxing": "Rb, S₂ at 2.3 Å", "on_the_relaxed_bare_face": "each element's outermost atom lies at a depth of 0.0 Å for Rb, 2.0 Å for S and 3.5 Å for Y", "hse06_gap_eV": 3.23, "r2scan_rvv10_gap_without_spin_orbit_coupling_eV": 2.65, "spin_orbit_coupling_included": true, "bare_ionisation_energy_eV": 2.21, "bare_electron_affinity_eV": -1.01}, "film": {"formula": "Bi2O2S", "space_group": "Pnnm", "lattice_lengths_A": [3.871, 11.922, 3.836], "face": "(021)", "cells_in_the_ending": 1, "outer_planes_before_relaxing": "Bi, O₂S at 0.7 Å, Bi₂ at 1.5 Å, O₂S at 2.3 Å (the cut goes through a plane of Bi₂, and leaves it partly filled, with Bi)", "on_the_relaxed_bare_face": "each element's outermost atom lies at a depth of 0.0 Å for Bi, 0.4 Å for O and 0.6 Å for S", "note": "The lattice lengths are the unstrained crystal's, and the bare levels the strained film's.", "hse06_gap_eV": 1.23, "r2scan_rvv10_gap_without_spin_orbit_coupling_eV": 1.17, "spin_orbit_coupling_included": true, "bare_ionisation_energy_eV": 5.28, "bare_electron_affinity_eV": 4.06}, "fit": "1 cell of Bi₂O₂S(021) on 4 of RbYS₂(0001), with [100] along [11-20], in 56.7 Å² and 118 atoms; the film is strained by +4.6% and −1.1% in the plane and −1.0% along its normal", "values": {"valence_offset_eV": -0.78, "conduction_offset_eV": -2.78, "work_of_separation_J_per_m2": 0.61, "shortest_distance_across_A": 2.76, "interface_dipole_eV": 2.29, "alignment": "staggered (type II), with the lower conduction edge in Bi₂O₂S and the higher valence edge in RbYS₂"}, "standard_errors": {}, "definitions": {"valence_offset_eV": "The film's valence edge less the substrate's.", "conduction_offset_eV": "The film's conduction edge less the substrate's.", "work_of_separation_J_per_m2": "The energy to part the interface into two relaxed slabs, with the film still strained.", "shortest_distance_across_A": "The shortest distance between an atom of the substrate and one of the film.", "interface_dipole_eV": "How far joining raises the film's levels against the substrate's, from where a common vacuum level puts them."}, "search": ["the learned potential PET-MAD, with D3's dispersion, relaxed 32 placings, and has a work of separation of 0.66 J/m² for this one", "RbYS₂(0001) is made neutral by a partly filled outer plane, and ends, before relaxing and in 2 cells of its face, in Rb, S₂ at 2.3 Å", "Bi₂O₂S ends, before relaxing and in one cell of its face, in Bi, O₂S at 0.7 Å, Bi₂ at 1.5 Å, O₂S at 2.3 Å (the cut goes through a plane of Bi₂, and leaves it partly filled, with Bi)"], "other_endings": [], "bonding": "shortest distance across 2.76 Å (O–Rb, the film's atom first); contacts within 1.17 times their covalent radii and 0.7 Å of both atoms' shortest: O–Rb 3.5 per nm² at 2.76–2.82 Å, Bi–S 1.8 per nm² at 2.83 Å, S–Rb 3.5 per nm² at 3.26–3.44 Å", "structure": {"cell_A": [[-2.024, 3.505, 0.0], [-12.142, -7.01, 0.0], [0.0, 0.0, 60.48]], "symbols": "Rb S S Y Y S S Rb Rb S S Y Y S S Rb Rb S S Y Y S S Rb Rb S S Y Y S S Rb Rb S S Y Y S S Rb Rb S S Y Y S S Rb Bi O S O Bi Bi O S O Bi Bi O S O Bi Bi O S O Bi Bi O S O Bi Bi O S O Bi Bi O S O Bi Bi O S O Bi Bi O S O Bi Bi O S O Bi Bi O S O Bi Bi O S O Bi Bi O S O Bi Bi O S O Bi", "substrate_atoms": 48, "positions_from_the_learned_potential_A": [[-4.07, -0.02, 7.49], [-6.07, -1.16, 9.57], [-2.04, -1.17, 9.54], [-2.01, 1.17, 11.0], [-4.07, -2.35, 11.04], [-4.04, 0.01, 12.51], [-0.02, -0.01, 12.5], [-2.02, -1.17, 14.81], [-6.07, -1.17, 14.81], [-4.05, -2.34, 17.15], [-2.02, 1.17, 17.15], [-0.0, 0.0, 18.62], [-4.05, 0.0, 18.62], [-2.02, -1.17, 20.1], [-6.07, -1.17, 20.1], [-2.02, 1.17, 22.43], [-4.05, -2.34, 22.43], [-4.08, -0.02, 24.66], [-12.12, -6.99, 24.64], [-6.08, -1.18, 26.21], [-4.02, 2.34, 26.13], [-2.02, 1.17, 27.54], [-6.06, 1.15, 27.58], [-3.98, -0.02, 29.62], [-10.15, -3.52, 7.49], [-12.14, -4.67, 9.57], [-8.11, -4.68, 9.54], [-8.08, -2.33, 11.0], [-10.14, -5.85, 11.04], [-10.11, -3.5, 12.51], [-6.09, -3.51, 12.5], [-8.1, -4.67, 14.81], [-12.14, -4.67, 14.81], [-10.12, -5.84, 17.15], [-8.1, -2.34, 17.15], [-6.07, -3.51, 18.62], [-10.12, -3.51, 18.62], [-8.1, -4.67, 20.1], [-12.14, -4.67, 20.1], [-8.1, -2.34, 22.43], [-10.12, -5.84, 22.43], [-10.07, -3.47, 24.78], [-8.15, -0.03, 24.77], [-12.16, -4.68, 26.19], [-8.12, -4.68, 26.32], [-8.1, -2.31, 27.87], [-10.17, -5.86, 27.65], [-10.77, -3.86, 30.06], [-11.31, -2.46, 52.99], [-9.11, -3.89, 52.54], [-11.8, -5.73, 52.36], [-2.65, -0.98, 52.26], [-2.63, 1.01, 51.64], [-4.43, -2.01, 51.4], [-4.61, 0.26, 50.83], [-7.61, -1.18, 50.7], [-10.88, -2.58, 50.88], [-8.97, -3.6, 50.41], [-12.78, -3.43, 49.87], [-10.78, -4.86, 49.2], [-1.57, 0.3, 49.26], [-4.34, -1.89, 49.23], [-4.51, 0.21, 48.5], [-6.2, -3.28, 48.33], [-6.34, -0.65, 47.63], [-9.47, -2.15, 47.6], [-12.64, -3.63, 47.58], [-10.83, -4.74, 46.93], [-2.41, 2.47, 46.68], [-12.57, -5.93, 46.03], [-3.29, -0.93, 46.01], [-6.16, -2.88, 45.99], [-6.22, -0.75, 45.34], [-7.92, -4.06, 45.09], [-8.12, -1.68, 44.44], [-11.24, -3.18, 44.4], [-2.28, 2.35, 44.39], [-12.61, -5.76, 43.73], [-4.19, 1.44, 43.49], [-2.21, 0.05, 42.83], [-5.07, -1.95, 42.82], [-7.94, -3.91, 42.8], [-8.0, -1.77, 42.14], [-9.69, -5.09, 41.9], [-9.9, -2.7, 41.24], [-13.02, -4.21, 41.21], [-4.05, 1.32, 41.19], [-2.24, 0.22, 40.54], [-5.97, 0.41, 40.29], [-3.99, -0.98, 39.64], [-6.85, -2.98, 39.62], [-9.71, -4.93, 39.6], [-9.78, -2.8, 38.95], [-11.47, -6.11, 38.71], [-11.67, -3.73, 38.05], [-2.66, 1.78, 38.02], [-5.83, 0.3, 38.0], [-4.02, -0.81, 37.34], [-7.75, -0.61, 37.1], [-5.8, -1.98, 36.45], [-8.69, -4.08, 36.45], [-11.45, -5.92, 36.42], [-11.31, -3.8, 35.78], [-1.03, 0.0, 35.67], [-1.34, 2.27, 34.89], [-4.56, 0.87, 34.9], [-7.73, -0.7, 34.8], [-5.99, -1.89, 34.14], [-9.69, -1.61, 33.4], [-7.62, -2.95, 33.03], [-10.45, -5.17, 33.2], [-1.09, 0.07, 33.34], [-13.42, -4.71, 32.74], [-2.75, -1.29, 32.72], [-3.08, 1.28, 31.9], [-6.52, -0.06, 31.67], [-9.38, -1.69, 31.26], [-7.4, -2.35, 30.74]], "relaxed_positions_A": [[-4.07, -0.02, 7.49], [-6.07, -1.16, 9.57], [-2.04, -1.17, 9.54], [-2.01, 1.17, 11.0], [-4.07, -2.35, 11.04], [-4.04, 0.01, 12.51], [-0.02, -0.01, 12.5], [-2.02, -1.17, 14.81], [-6.07, -1.17, 14.81], [-4.05, -2.34, 17.15], [-2.02, 1.17, 17.15], [0.0, 0.0, 18.62], [-4.05, 0.0, 18.62], [-2.02, -1.17, 20.1], [-6.07, -1.17, 20.1], [-2.02, 1.17, 22.43], [-4.05, -2.34, 22.43], [-4.08, -0.02, 24.71], [-12.13, -6.99, 24.69], [-6.06, -1.17, 26.23], [-4.02, 2.35, 26.17], [-2.02, 1.18, 27.6], [-6.08, 1.15, 27.62], [-3.98, -0.03, 29.63], [-10.15, -3.52, 7.49], [-12.14, -4.67, 9.57], [-8.11, -4.68, 9.54], [-8.08, -2.33, 11.0], [-10.14, -5.85, 11.04], [-10.11, -3.5, 12.51], [-6.09, -3.51, 12.5], [-8.1, -4.67, 14.81], [-12.14, -4.67, 14.81], [-10.12, -5.84, 17.15], [-8.1, -2.34, 17.15], [-6.07, -3.51, 18.62], [-10.12, -3.51, 18.62], [-8.1, -4.67, 20.1], [-12.14, -4.67, 20.1], [-8.1, -2.34, 22.43], [-10.12, -5.84, 22.43], [-10.07, -3.45, 24.84], [-8.16, -0.04, 24.82], [-12.17, -4.68, 26.21], [-8.14, -4.67, 26.35], [-8.12, -2.29, 27.94], [-10.17, -5.86, 27.68], [-10.73, -3.84, 30.05], [-11.32, -2.46, 52.97], [-9.12, -3.89, 52.53], [-11.8, -5.74, 52.34], [-2.65, -0.99, 52.25], [-2.64, 1.01, 51.62], [-4.44, -2.01, 51.39], [-4.61, 0.25, 50.81], [-7.62, -1.18, 50.68], [-10.88, -2.59, 50.86], [-8.97, -3.6, 50.39], [-12.78, -3.44, 49.85], [-10.78, -4.87, 49.18], [-1.57, 0.29, 49.24], [-4.34, -1.89, 49.21], [-4.51, 0.2, 48.48], [-6.2, -3.28, 48.31], [-6.34, -0.66, 47.62], [-9.47, -2.16, 47.58], [-12.64, -3.64, 47.57], [-10.83, -4.74, 46.91], [-2.42, 2.46, 46.67], [-12.58, -5.94, 46.01], [-3.3, -0.93, 45.99], [-6.16, -2.89, 45.98], [-6.22, -0.75, 45.32], [-7.92, -4.07, 45.08], [-8.12, -1.68, 44.42], [-11.25, -3.18, 44.39], [-2.28, 2.34, 44.37], [-12.61, -5.77, 43.72], [-4.19, 1.43, 43.47], [-2.21, 0.04, 42.82], [-5.07, -1.96, 42.8], [-7.94, -3.91, 42.78], [-8.0, -1.78, 42.13], [-9.7, -5.09, 41.88], [-9.9, -2.71, 41.23], [-13.02, -4.21, 41.19], [-4.06, 1.32, 41.18], [-2.25, 0.21, 40.52], [-5.97, 0.41, 40.28], [-3.99, -0.98, 39.62], [-6.85, -2.98, 39.61], [-9.72, -4.94, 39.59], [-9.78, -2.8, 38.93], [-11.47, -6.12, 38.69], [-11.68, -3.73, 38.03], [-2.66, 1.77, 38.0], [-5.83, 0.29, 37.98], [-4.02, -0.81, 37.33], [-7.75, -0.62, 37.08], [-5.8, -1.99, 36.47], [-8.69, -4.1, 36.47], [-11.46, -5.92, 36.42], [-11.3, -3.82, 35.75], [-1.02, -0.01, 35.62], [-1.33, 2.27, 34.86], [-4.55, 0.87, 34.89], [-7.71, -0.72, 34.81], [-5.99, -1.88, 34.12], [-9.64, -1.62, 33.39], [-7.59, -2.97, 33.05], [-10.44, -5.18, 33.2], [-1.08, 0.08, 33.31], [-13.41, -4.72, 32.7], [-2.75, -1.3, 32.69], [-3.08, 1.28, 31.9], [-6.48, -0.1, 31.72], [-9.34, -1.7, 31.25], [-7.37, -2.38, 30.67]], "largest_force_eV_per_A": 0.019}, "notes_on_the_results": {"warnings": ["RbYS₂'s bare levels, and so the dipole, are those of its partly filled plane, and may be far from a real surface's. So may the line-up, where the crystals hardly bond.", "Bi₂O₂S's bare levels, and so the dipole, are those of its partly filled plane, and may be far from a real surface's. So may the line-up, where the crystals hardly bond.", "The comparison with measurements had no search of the whole zone, and took every spin–orbit shift from r²SCAN, so it doesn't test how the edges of Bi₂O₂S are found here."]}, "run_times": ["structure search with the learned potential PET-MAD and D3 (118 atoms): 415 s on 16 vCPUs (AMD EPYC).", "r²SCAN+rVV10 potentials and edges of a bulk crystal in our DFT code, 2 runs (4 to 10 atoms): 5 to 6 s each on 16 vCPUs (AMD EPYC, Intel Xeon).", "HSE06 band edges of a bulk crystal in our DFT code, 2 runs (4 to 10 atoms): 7 to 12 s each on 16 vCPUs (AMD EPYC).", "r²SCAN+rVV10 relaxation of a slab in our DFT code, 3 runs (48 to 118 atoms): 64 to 408 s each on 16 vCPUs (AMD EPYC, Intel Xeon).", "r²SCAN+rVV10 single point of a slab in our DFT code, 3 runs (48 to 118 atoms): 29 to 340 s each on 16 vCPUs (AMD EPYC, Intel Xeon).", "HSE06 band edges of RbYS₂, at listed points and over the zone, in our DFT code (4 atoms): 12 s on 16 vCPUs (AMD EPYC).", "HSE06 band edges of Bi₂O₂S, at listed points and over the zone, in our DFT code (10 atoms): 16 s on 16 vCPUs (AMD EPYC).", "HSE06 band edges of Bi₂O₂S over the zone, without and with spin–orbit coupling, each started from r²SCAN, in our DFT code (10 atoms): 203 s on 16 vCPUs (Intel Xeon)."]}